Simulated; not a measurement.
{"material": "P-4m2 AlInP₂(112) [zincblende (110)] on P-43m Cu₃VSe₄(110)", "family": "junctions of semiconductors and insulators", "design": {"substrate": "Cu3VSe4", "film": "AlInP2", "fit": 1}, "method": "One abrupt interface between two stoichiometric slabs in vacuum, at 0 K, with the film strained to the substrate. Indices are on the axes of each space group's standard setting. Each crystal was relaxed beforehand in r²SCAN+rVV10 in VASP. The learned potential PET-MAD ranked its faces and endings, and with D3 chose the arrangement, and but for magnetic metals and some other magnets set the film's thinning and inner displacements and each slab's far face, which DFT holds as they are. r²SCAN+rVV10 in our DFT code (PAW, 480 eV, dipole correction) relaxed up to 6 Å on each side of the interface, and the same atoms of each slab alone, for up to three pairs of endings. The values are those of the pair with the highest work of separation less the cost of its two cuts, which is the potential's less what the bare slabs gain in DFT. Band edges are those of the unstrained bulk crystals in HSE06, plus any spin–orbit shift from r²SCAN in VASP, lined up by the atoms' potentials in each slab's middle, and followed to the interface along any field there.", "check_against_measurements": {"summary": "The valence offsets were compared with published measurements on 103 pairs, whatever face was measured, and the conduction offsets on 40, many of them derived from measured gaps. They were 0.91 and 0.93 eV off (root mean square). Half of the valence offsets were within 0.38 eV, but 19 missed by over 1 eV, and the worst by 3.9 eV. Sorted afterwards, those with a face that is said to be made neutral by a partly filled plane, or with a warning of a field, did no better than predicting no change, and those with a gap of over 6 eV were about 1.2 eV off. The work and the dipole are unchecked. About a fifth of the library was added after this comparison: most of its magnets, ordered alloys and semimetals, every crystal of over 24 atoms, and those with Pr, Nd or a noble gas.", "properties": {"valence offset": {"bar": "missed, with a mean error in a change of 0.92 eV, against a bar of 0.35 and 1.76 for predicting no change", "least_change_taken_as_resolved": "0.95 eV"}, "conduction offset": {"bar": "missed, with a mean error in a change of 0.70 eV, against a bar of 0.35 and 1.42 for predicting no change", "least_change_taken_as_resolved": "0.95 eV"}}}, "warnings": ["AlInP₂ is a small ordered cell, which stands for a crystal whose mixed atoms are usually disordered. Its gap and band edges may differ from a random one's by a few tenths of an eV.", "Nothing tests how far the two crystals would react in time, or whether this interface could be grown. Other faces, endings or oxygen contents can give very different values."], "caution": "Some of these results are doubtful; see the notes after them.", "substrate": {"formula": "Cu3VSe4", "space_group": "P-43m", "lattice_lengths_A": [5.546, 5.546, 5.546], "face": "(110)", "cells_in_the_ending": 1, "outer_planes_before_relaxing": "CuSe, CuVSe₂ at 2.0 Å (the cut goes through a plane of Cu₂Se₂, and leaves it partly filled, with CuSe)", "on_the_relaxed_bare_face": "each element's outermost atom lies at a depth of 0.0 Å for Se, 0.3 Å for Cu and 1.9 Å for V", "hse06_gap_eV": 1.7, "r2scan_rvv10_gap_without_spin_orbit_coupling_eV": 0.99, "spin_orbit_coupling_included": true, "bare_ionisation_energy_eV": 5.08, "bare_electron_affinity_eV": 3.38}, "film": {"formula": "AlInP2", "space_group": "P-4m2", "lattice_lengths_A": [4.0, 4.0, 5.688], "face": "(112)", "cells_in_the_ending": 1, "outer_planes_before_relaxing": "AlInP₂, AlInP₂ at 2.1 Å", "on_the_relaxed_bare_face": "each element's outermost atom lies at a depth of 0.0 Å for P, 0.7 Å for In and 0.8 Å for Al", "note": "The lattice lengths are the unstrained crystal's, and the bare levels the strained film's.", "hse06_gap_eV": 2.19, "r2scan_rvv10_gap_without_spin_orbit_coupling_eV": 1.84, "spin_orbit_coupling_included": true, "bare_ionisation_energy_eV": 5.75, "bare_electron_affinity_eV": 3.56}, "fit": "1 cell of AlInP₂(112) on 1 of Cu₃VSe₄(110), with [1-10] along [001], in 43.5 Å² and 84 atoms; the film is strained by −1.9% and −2.2% in the plane and +1.6% along its normal", "values": {"valence_offset_eV": -0.18, "conduction_offset_eV": 0.31, "work_of_separation_J_per_m2": 0.95, "shortest_distance_across_A": 2.19, "interface_dipole_eV": 0.49, "alignment": "straddling (type I), with the lower conduction edge in Cu₃VSe₄ and the higher valence edge in Cu₃VSe₄"}, "standard_errors": {}, "definitions": {"valence_offset_eV": "The film's valence edge less the substrate's.", "conduction_offset_eV": "The film's conduction edge less the substrate's.", "work_of_separation_J_per_m2": "The energy to part the interface into two relaxed slabs, with the film still strained.", "shortest_distance_across_A": "The shortest distance between an atom of the substrate and one of the film.", "interface_dipole_eV": "How far joining raises the film's levels against the substrate's, from where a common vacuum level puts them."}, "search": ["the learned potential PET-MAD, with D3's dispersion, relaxed 32 placings, and has a work of separation of 0.97 J/m² for this one", "Cu₃VSe₄ ends, before relaxing and in one cell of its face, in CuSe, CuVSe₂ at 2.0 Å (the cut goes through a plane of Cu₂Se₂, and leaves it partly filled, with CuSe)", "AlInP₂ ends, before relaxing and in one cell of its face, in AlInP₂, AlInP₂ at 2.1 Å", "AlInP₂'s indices are on its ordered cell's axes, and its (112) is the (110) face of its parent zincblende"], "other_endings": [], "bonding": "shortest distance across 2.19 Å (P–Cu, the film's atom first); contacts within 1.17 times their covalent radii and 0.7 Å of both atoms' shortest: P–Cu 2.3 per nm² at 2.19 Å, Al–Se 2.3 per nm² at 2.53 Å", "structure": {"cell_A": [[5.546, 0.0, 0.0], [0.0, 7.844, 0.0], [0.0, 0.0, 56.0]], "symbols": "Cu Se Cu V Se Se Se Cu Cu Se Cu V Se Se Se Cu Cu Se Cu V Se Se Se Cu Cu Se Cu V Se Se Se Cu Cu Se Cu V Se Se Se Cu Cu Se Cu V Se Se Se Cu P In Al P P In Al P P In Al P P In Al P P In Al P P In Al P P In Al P P In Al P P In Al P", "substrate_atoms": 48, "positions_from_the_learned_potential_A": [[3.09, 2.01, 7.44], [4.11, 0.02, 6.98], [5.54, 0.0, 8.88], [2.76, 7.82, 8.91], [1.38, 1.98, 8.96], [1.46, 5.95, 8.83], [4.13, 7.82, 10.82], [2.73, 5.87, 10.85], [2.79, 1.95, 10.88], [4.13, 3.93, 10.91], [0.0, 3.92, 12.83], [2.77, 3.92, 12.83], [1.42, 5.84, 12.83], [1.42, 2.0, 12.83], [4.13, 3.92, 14.75], [2.77, 1.96, 14.79], [2.77, 5.88, 14.79], [4.13, 0.0, 14.83], [0.0, 0.0, 16.75], [2.77, 0.0, 16.75], [1.42, 1.92, 16.75], [1.42, 5.92, 16.75], [4.13, 0.0, 18.67], [2.77, 5.88, 18.71], [2.77, 1.96, 18.71], [4.13, 3.92, 18.75], [0.0, 3.92, 20.67], [2.77, 3.92, 20.67], [1.42, 5.84, 20.67], [1.42, 2.0, 20.67], [4.13, 3.92, 22.59], [2.77, 1.96, 22.63], [2.77, 5.88, 22.63], [4.13, 0.0, 22.68], [0.0, 0.0, 24.6], [2.77, 0.0, 24.6], [1.42, 1.92, 24.6], [1.42, 5.92, 24.6], [4.13, 0.01, 26.51], [2.79, 5.88, 26.56], [2.77, 1.98, 26.54], [4.16, 3.93, 26.59], [0.03, 3.9, 28.54], [2.79, 3.9, 28.48], [1.44, 5.83, 28.54], [1.49, 2.02, 28.54], [4.09, 3.73, 30.44], [2.38, 5.34, 30.66], [1.17, 5.66, 49.02], [0.05, 7.75, 48.3], [0.12, 3.76, 48.27], [1.38, 1.92, 48.84], [3.9, 3.71, 46.75], [2.44, 5.75, 46.79], [2.47, 1.84, 46.74], [3.86, 7.8, 46.54], [1.12, 1.76, 44.76], [5.23, 3.81, 44.61], [5.25, 7.72, 44.61], [1.14, 5.85, 44.58], [3.87, 7.64, 42.7], [2.44, 1.85, 42.6], [2.45, 5.77, 42.6], [3.87, 3.9, 42.51], [1.1, 5.69, 40.66], [5.22, 7.74, 40.57], [5.23, 3.82, 40.57], [1.1, 1.95, 40.48], [3.87, 3.74, 38.62], [2.44, 5.79, 38.53], [2.45, 1.87, 38.53], [3.87, 0.0, 38.44], [1.12, 1.8, 36.58], [5.21, 3.83, 36.5], [5.24, 7.78, 36.52], [1.1, 5.89, 36.4], [3.83, 7.71, 34.61], [2.38, 1.92, 34.37], [2.48, 5.79, 34.47], [3.88, 3.92, 34.36], [1.23, 5.75, 32.48], [5.51, 0.01, 32.78], [5.42, 3.84, 32.56], [1.22, 1.99, 32.11]], "relaxed_positions_A": [[3.09, 2.01, 7.44], [4.11, 0.02, 6.98], [5.54, 0.0, 8.88], [2.76, 7.82, 8.91], [1.38, 1.98, 8.96], [1.46, 5.95, 8.83], [4.13, 7.82, 10.82], [2.73, 5.87, 10.85], [2.79, 1.95, 10.88], [4.13, 3.93, 10.91], [0.0, 3.92, 12.83], [2.77, 3.92, 12.83], [1.42, 5.84, 12.83], [1.42, 2.0, 12.83], [4.13, 3.92, 14.75], [2.77, 1.96, 14.79], [2.77, 5.88, 14.79], [4.13, 0.0, 14.83], [0.0, 0.0, 16.75], [2.77, 0.0, 16.75], [1.42, 1.92, 16.75], [1.42, 5.92, 16.75], [4.13, 0.0, 18.67], [2.77, 5.88, 18.71], [2.77, 1.96, 18.71], [4.13, 3.92, 18.75], [0.0, 3.92, 20.67], [2.77, 3.92, 20.67], [1.42, 5.84, 20.67], [1.42, 2.0, 20.67], [4.13, 3.92, 22.59], [2.77, 1.96, 22.63], [2.77, 5.88, 22.63], [4.13, 0.0, 22.68], [0.0, 0.0, 24.6], [2.77, 0.0, 24.6], [1.42, 1.92, 24.6], [1.42, 5.92, 24.6], [4.13, 0.01, 26.51], [2.8, 5.88, 26.55], [2.78, 1.97, 26.54], [4.17, 3.92, 26.58], [0.02, 3.9, 28.52], [2.79, 3.9, 28.48], [1.44, 5.83, 28.53], [1.48, 2.03, 28.52], [4.08, 3.78, 30.44], [2.37, 5.37, 30.63], [1.17, 5.67, 49.04], [0.05, 7.75, 48.32], [0.12, 3.76, 48.29], [1.38, 1.93, 48.86], [3.89, 3.71, 46.77], [2.43, 5.75, 46.81], [2.47, 1.85, 46.75], [3.86, 7.8, 46.55], [1.11, 1.76, 44.77], [5.23, 3.82, 44.63], [5.25, 7.72, 44.63], [1.14, 5.86, 44.6], [3.87, 7.64, 42.72], [2.44, 1.85, 42.62], [2.45, 5.78, 42.62], [3.87, 3.91, 42.53], [1.1, 5.69, 40.68], [5.22, 7.75, 40.59], [5.23, 3.83, 40.59], [1.1, 1.96, 40.49], [3.87, 3.74, 38.64], [2.44, 5.8, 38.55], [2.45, 1.88, 38.55], [3.87, 0.01, 38.46], [1.13, 1.79, 36.58], [5.21, 3.82, 36.52], [5.24, 7.78, 36.53], [1.1, 5.88, 36.41], [3.84, 7.71, 34.61], [2.37, 1.91, 34.37], [2.48, 5.79, 34.47], [3.88, 3.92, 34.37], [1.23, 5.74, 32.46], [5.5, 0.01, 32.76], [5.42, 3.83, 32.58], [1.22, 2.0, 32.1]], "largest_force_eV_per_A": 0.018}, "notes_on_the_results": {"warnings": ["Cu₃VSe₄'s bare levels, and so the dipole, are those of its partly filled plane, and may be far from a real surface's. So may the line-up, where the crystals hardly bond."]}, "run_times": ["structure search with the learned potential PET-MAD and D3 (84 atoms): 171 s on 16 vCPUs (AMD EPYC).", "r²SCAN+rVV10 potentials and edges of a bulk crystal in our DFT code, 2 runs (4 to 8 atoms): 5 to 6 s each on 16 vCPUs (AMD EPYC, Intel Xeon).", "HSE06 band edges of a bulk crystal in our DFT code, 2 runs (4 to 8 atoms): 7 to 11 s each on 16 vCPUs (AMD EPYC, Intel Xeon).", "r²SCAN+rVV10 relaxation of a slab in our DFT code, 3 runs (36 to 84 atoms): 42 to 285 s each on 16 vCPUs (AMD EPYC, Intel Xeon).", "r²SCAN+rVV10 single point of a slab in our DFT code, 3 runs (36 to 84 atoms): 28 to 137 s each on 16 vCPUs (Intel Xeon)."]}